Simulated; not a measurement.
{"formula": "La2CuZn16", "space_group": "R3m", "property": "plasma frequency and Fermi velocity", "method": {"name": "r²SCAN", "program": "The DFT code and BoltzTraP2 26.3.1", "known_error": "In our tests on 28 metals, its plasma frequencies missed the measured ones by 13% in the median and were mostly too high, most of all in the magnets Fe and FeSn, at 1.7 and 2.6 times the measured."}, "notes": ["BoltzTraP2 interpolated the bands from 1513 irreducible k-points. The sums over the Fermi surface are at 300 K, without spin–orbit coupling. The plasma frequency is Drude's, unscreened. All electrons are taken to have one mean free path λ, which isn't calculated. Correlations that make electrons heavier are left out."], "structure": {"cell": {"a": 8.981, "c": 13.179}, "sites": [["La", "3a", 0, 0, 0], ["La", "3a", 0, 0, 0.3256], ["Cu", "3a", 0, 0, 0.5643], ["Zn", "3a", 0, 0, 0.759], ["Zn", "9b", 0.1659, 0.8341, 0.1513], ["Zn", "9b", 0.164, 0.836, 0.4952], ["Zn", "9b", 0.1688, 0.8312, 0.8403], ["Zn", "18c", 0.0479, 0.3812, 0.3282]], "relaxed_in": "r²SCAN", "starting_structure": "a guess, made by putting other elements into a known structure and scaling its cell"}, "values": {"plasma_frequency_eV": 3.64, "rms_fermi_velocity_1e5_m_per_s": 5.16, "resistivity_times_mean_free_path_1e-16_ohm_m2": 20.9, "lowest_plasma_frequency_eV": 3.6, "highest_plasma_frequency_eV": 3.72, "resistivity_times_mean_free_path_along_best_axis_1e-16_ohm_m2": 20.8, "resistivity_times_mean_free_path_along_worst_axis_1e-16_ohm_m2": 21.1}, "ground_state": {"method": "r²SCAN", "program": "dft", "energy_above_hull_meV_per_atom": 18, "magnetic_order": "none"}, "notes_on_the_results": {"notes": ["The plasma frequency is 3.60 eV in the ab plane and 3.72 along c, with a root mean square of 3.64. On their own k-mesh, these sums have 0.31 states per eV and atom at the Fermi level.", "The resistivity times λ is 20.8 × 10⁻¹⁶ Ω m² in the ab plane and 21.1 along c, with a harmonic mean of 20.9."]}, "run_times": {"this_property": ["r²SCAN single point with band energies, 9 runs (19 atoms, 175 k-points): from 10 s (bands at 35 k-points) to 3.3 min (bands at 1,513 k-points) on 16 vCPUs, summing to 11 min.", "BoltzTraP2, band interpolation and Boltzmann transport, 5 runs (19 atoms, 6 bands): from 4 s (35 irreducible k-points) to 21 s (1,513 irreducible k-points) on 4 vCPUs (AMD EPYC), summing to 41 s.", "Together these used 3.1 vCPU-hours."]}}